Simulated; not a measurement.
{"series": "Wet etching by H₂O₂ with F⁻, as an oxidant, with 3 further water molecules: Si–SiH₃, with H or OH on the centre", "what_changes": "the number of OH groups on the centre", "about": "These values are gathered from the members' own records, and the series may have further members that aren't given here. A pair of members is compared in the methods that have both. The methods disagree on it if two put it in opposite orders, each by more than any stated margin, and it's otherwise too close to tell if one is within that margin. Signs are counted likewise. A percentage is null where the mean size is within the margin. Agreement between methods doesn't show that they're right.", "quantities": [{"quantity": "the free-energy barrier at 25 °C, in kJ/mol, as the largest rise from the separate reactants, their complex or an intermediate", "methods_and_checks": ["Each cluster is a free molecule, whose name gives the bond that breaks after a dash, or as atoms 1 and 2 of its SMILES, and one step's rate isn't a film's etch rate. The functionals' values are def2-TZVPD single points by PySCF 2.15.1, in SMD water unless another continuum is named, on B3LYP-D4's structures, which a learned potential proposed, and with B3LYP-D4's vibrations. Any CCSD(T) is Psi4 1.11's DLPNO, with MP2's correction to the basis limit and ωB97M-V's solvation. The separate reactants are the cluster alone, and the etchant with its waters, each at 1 mol/L but for water, which is pure. Every method's barrier is along the path whose top is the lowest found by ωB97M-V, though it may start from a minimum beside that path, and every method's highest free energy is on that same path, which needn't be the lowest by the other methods. These calculations missed their check against measurements. ωB97M-V's barriers are 13 kJ/mol (17%) off on average for molecules in water, and order 49 of 53 clearly different pairs rightly, but its differences are about as far off as the measured ones are large. Against films' etch rates it's 27 kJ/mol (30%) off for Si, Ge and their compounds, and 44 (54%) too low for metals' oxides. It orders only 24 of 35 clear pairs of films rightly, and wrongly makes nitride faster than silica in dilute HF, and Ge slower than Si in H₂O₂.", "In our oxidations by peroxides, ωB97M-V is on average 14 kJ/mol (about 12% of the barrier) above CCSD(T) at 100 highest saddles whose O–O is over 1.7 Å, by up to 49, but on average level with it at 292 shorter ones. So a barrier with a long O–O is probably too high, and its choice between two mechanisms with unlike O–O lengths is unreliable.", "The products' complex is the lowest oxidised form that was found, which may lie further steps beyond the last saddle.", "The etchant's parts start together, and the cost of bringing them together from a dilute bath is left out."], "members": [{"member": "SiH₃–SiH₃", "note": "Oxidation in several steps. Its zero leaves out the coming together of F⁻ and H₂O₂ from a dilute bath, whose free energy is −6 kJ/mol by ωB97M-V at 1 mol/L, from three waters round each.", "ωB97M-V": 118.3, "PBE0-D3(BJ)": 104.9, "r²SCAN-D4": 73.4, "LC-ωPBE-D3(BJ)": 144.7, "CCSD(T)": 117.4, "ωB97M-V in C-PCM": 107.2}, {"member": "SiH₂(OH)–SiH₃", "note": "Oxidation in several steps. Its zero leaves out the coming together of F⁻ and H₂O₂ from a dilute bath, whose free energy is −6 kJ/mol by ωB97M-V at 1 mol/L, from three waters round each. Its record lists a doubt.", "ωB97M-V": 78.8, "PBE0-D3(BJ)": 67.8, "r²SCAN-D4": 63.5, "LC-ωPBE-D3(BJ)": 100.2, "CCSD(T)": 77.0, "ωB97M-V in C-PCM": 63.9}, {"member": "SiH(OH)₂–SiH₃", "note": "Oxidation in several steps. Its zero leaves out the coming together of F⁻ and H₂O₂ from a dilute bath, whose free energy is −6 kJ/mol by ωB97M-V at 1 mol/L, from three waters round each.", "ωB97M-V": 79.9, "PBE0-D3(BJ)": 68.6, "r²SCAN-D4": 59.1, "LC-ωPBE-D3(BJ)": 101.4, "CCSD(T)": 76.7, "ωB97M-V in C-PCM": 68.2}, {"member": "Si(OH)₃–SiH₃", "note": "Oxidation in several steps. Its zero leaves out the coming together of F⁻ and H₂O₂ from a dilute bath, whose free energy is −6 kJ/mol by ωB97M-V at 1 mol/L, from three waters round each.", "ωB97M-V": 95.0, "PBE0-D3(BJ)": 82.9, "r²SCAN-D4": 56.9, "LC-ωPBE-D3(BJ)": 123.6, "CCSD(T)": 87.5, "ωB97M-V in C-PCM": 80.8}], "agreement": {"margin": 4.0, "all methods": {"on_each_member's_sign": {"agree": 4, "disagree": 0}, "on_each_pair's_order": {"agree": 3, "disagree": 2, "too_close_to_tell": 1}}, "PBE0-D3(BJ) against ωB97M-V": {"on_each_member's_sign": {"agree": 4, "disagree": 0}, "on_each_pair's_order": {"agree": 5, "disagree": 0, "too_close_to_tell": 1}, "mean_difference": -11.9, "mean_absolute_difference_as_percent_of_the_mean_size": 12.8, "mean_absolute_difference_in_changes_between_members_as_percent_of_their_mean_size": 6.0}, "r²SCAN-D4 against ωB97M-V": {"on_each_member's_sign": {"agree": 4, "disagree": 0}, "on_each_pair's_order": {"agree": 3, "disagree": 1, "too_close_to_tell": 2}, "mean_difference": -29.8, "mean_absolute_difference_as_percent_of_the_mean_size": 32.0, "mean_absolute_difference_in_changes_between_members_as_percent_of_their_mean_size": 79.4}, "LC-ωPBE-D3(BJ) against ωB97M-V": {"on_each_member's_sign": {"agree": 4, "disagree": 0}, "on_each_pair's_order": {"agree": 5, "disagree": 0, "too_close_to_tell": 1}, "mean_difference": 24.5, "mean_absolute_difference_as_percent_of_the_mean_size": 26.3, "mean_absolute_difference_in_changes_between_members_as_percent_of_their_mean_size": 19.8}, "CCSD(T) against ωB97M-V": {"on_each_member's_sign": {"agree": 4, "disagree": 0}, "on_each_pair's_order": {"agree": 5, "disagree": 0, "too_close_to_tell": 1}, "mean_difference": -3.35, "mean_absolute_difference_as_percent_of_the_mean_size": 3.6, "mean_absolute_difference_in_changes_between_members_as_percent_of_their_mean_size": 15.9}, "ωB97M-V in C-PCM against ωB97M-V": {"on_each_member's_sign": {"agree": 4, "disagree": 0}, "on_each_pair's_order": {"agree": 5, "disagree": 0, "too_close_to_tell": 1}, "mean_difference": -13.0, "mean_absolute_difference_as_percent_of_the_mean_size": 14.0, "mean_absolute_difference_in_changes_between_members_as_percent_of_their_mean_size": 10.4}}}, {"quantity": "the path's highest free energy above the separate reactants at 25 °C, in kJ/mol", "methods_and_checks": ["Each cluster is a free molecule, whose name gives the bond that breaks after a dash, or as atoms 1 and 2 of its SMILES, and one step's rate isn't a film's etch rate. The functionals' values are def2-TZVPD single points by PySCF 2.15.1, in SMD water unless another continuum is named, on B3LYP-D4's structures, which a learned potential proposed, and with B3LYP-D4's vibrations. Any CCSD(T) is Psi4 1.11's DLPNO, with MP2's correction to the basis limit and ωB97M-V's solvation. The separate reactants are the cluster alone, and the etchant with its waters, each at 1 mol/L but for water, which is pure. Every method's barrier is along the path whose top is the lowest found by ωB97M-V, though it may start from a minimum beside that path, and every method's highest free energy is on that same path, which needn't be the lowest by the other methods. These calculations missed their check against measurements. ωB97M-V's barriers are 13 kJ/mol (17%) off on average for molecules in water, and order 49 of 53 clearly different pairs rightly, but its differences are about as far off as the measured ones are large. Against films' etch rates it's 27 kJ/mol (30%) off for Si, Ge and their compounds, and 44 (54%) too low for metals' oxides. It orders only 24 of 35 clear pairs of films rightly, and wrongly makes nitride faster than silica in dilute HF, and Ge slower than Si in H₂O₂.", "In our oxidations by peroxides, ωB97M-V is on average 14 kJ/mol (about 12% of the barrier) above CCSD(T) at 100 highest saddles whose O–O is over 1.7 Å, by up to 49, but on average level with it at 292 shorter ones. So a barrier with a long O–O is probably too high, and its choice between two mechanisms with unlike O–O lengths is unreliable.", "The products' complex is the lowest oxidised form that was found, which may lie further steps beyond the last saddle.", "The etchant's parts start together, and the cost of bringing them together from a dilute bath is left out."], "members": [{"member": "SiH₃–SiH₃", "ωB97M-V": 118.3, "PBE0-D3(BJ)": 104.9, "r²SCAN-D4": 73.4, "LC-ωPBE-D3(BJ)": 144.7, "CCSD(T)": 117.4, "ωB97M-V in C-PCM": 107.2}, {"member": "SiH₂(OH)–SiH₃", "ωB97M-V": 78.8, "PBE0-D3(BJ)": 67.8, "r²SCAN-D4": 63.5, "LC-ωPBE-D3(BJ)": 100.2, "CCSD(T)": 77.0, "ωB97M-V in C-PCM": 63.9}, {"member": "SiH(OH)₂–SiH₃", "ωB97M-V": 79.9, "PBE0-D3(BJ)": 68.6, "r²SCAN-D4": 59.1, "LC-ωPBE-D3(BJ)": 101.4, "CCSD(T)": 76.7, "ωB97M-V in C-PCM": 68.2}, {"member": "Si(OH)₃–SiH₃", "ωB97M-V": 95.0, "PBE0-D3(BJ)": 82.9, "r²SCAN-D4": 56.9, "LC-ωPBE-D3(BJ)": 123.6, "CCSD(T)": 87.5, "ωB97M-V in C-PCM": 80.8}], "agreement": {"margin": 4.0, "all methods": {"on_each_member's_sign": {"agree": 4, "disagree": 0}, "on_each_pair's_order": {"agree": 3, "disagree": 2, "too_close_to_tell": 1}}, "PBE0-D3(BJ) against ωB97M-V": {"on_each_member's_sign": {"agree": 4, "disagree": 0}, "on_each_pair's_order": {"agree": 5, "disagree": 0, "too_close_to_tell": 1}, "mean_difference": -11.9, "mean_absolute_difference_as_percent_of_the_mean_size": 12.8, "mean_absolute_difference_in_changes_between_members_as_percent_of_their_mean_size": 6.0}, "r²SCAN-D4 against ωB97M-V": {"on_each_member's_sign": {"agree": 4, "disagree": 0}, "on_each_pair's_order": {"agree": 3, "disagree": 1, "too_close_to_tell": 2}, "mean_difference": -29.8, "mean_absolute_difference_as_percent_of_the_mean_size": 32.0, "mean_absolute_difference_in_changes_between_members_as_percent_of_their_mean_size": 79.4}, "LC-ωPBE-D3(BJ) against ωB97M-V": {"on_each_member's_sign": {"agree": 4, "disagree": 0}, "on_each_pair's_order": {"agree": 5, "disagree": 0, "too_close_to_tell": 1}, "mean_difference": 24.5, "mean_absolute_difference_as_percent_of_the_mean_size": 26.3, "mean_absolute_difference_in_changes_between_members_as_percent_of_their_mean_size": 19.8}, "CCSD(T) against ωB97M-V": {"on_each_member's_sign": {"agree": 4, "disagree": 0}, "on_each_pair's_order": {"agree": 5, "disagree": 0, "too_close_to_tell": 1}, "mean_difference": -3.35, "mean_absolute_difference_as_percent_of_the_mean_size": 3.6, "mean_absolute_difference_in_changes_between_members_as_percent_of_their_mean_size": 15.9}, "ωB97M-V in C-PCM against ωB97M-V": {"on_each_member's_sign": {"agree": 4, "disagree": 0}, "on_each_pair's_order": {"agree": 5, "disagree": 0, "too_close_to_tell": 1}, "mean_difference": -13.0, "mean_absolute_difference_as_percent_of_the_mean_size": 14.0, "mean_absolute_difference_in_changes_between_members_as_percent_of_their_mean_size": 10.4}}}]}